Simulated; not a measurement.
{"property": "how strain changes a point defect's energies", "host": "wurtzite AlN", "formula": "AlN", "defect": "Y on a site of Al paired with a vacancy of N", "symbol": "Y_Al–v_N", "method": "Plane-wave PAW DFT, in a supercell of 300 sites with one k-point at Γ, Gaussian smearing of 0.01 eV and no symmetry, at 0 K and without vibrations, dispersion or spin–orbit coupling. Each charge starts from its own lowest site, structure and spin, which a search of many sites, rebonded shapes and random moves had found in r²SCAN and HSE06, without strain and with an older build. HSE06 relaxed the atoms to 0.005 eV/Å without strain, and to 0.01 at each strain of the series. DD-r²SCAN and r²SCAN each moved the atoms again, without strain. Each method has its own lattice and elastic constants, and its cutoff's middle is 510 eV in HSE06, 570 eV in DD-r²SCAN and 570 eV in r²SCAN. DD-r²SCAN is a dielectric-dependent global hybrid on r²SCAN, whose 23.6% of exact exchange is the inverse of r²SCAN's optical permittivity. G₀W₀ gives only the slope of the host's gap, on r²SCAN's orbitals and lattice and among 6×6×2 k-points, and warned that its gap or screening isn't converged. Each relaxed cell was searched for lower electronic states, with an open shell's net spin held. A strained one starts from the unstrained structure and magnetic order, so another form may come lower under strain. Dipoles come from the stress less the perfect supercell's, averaged over the defect's own symmetry. Charged formation energies have Kumagai and Oba's correction, with r²SCAN's static permittivity and its slope in the strain. Their dipoles take the band edge's own slope, in place of the program's estimated offset.", "known_error": "Against measurements, and as a share of their mean size, HSE06 missed the volumes of 12 dopants in Si, Ge, GaAs and diamond by 20% on average, the pressure shifts of 16 levels in Si, Ge, GaAs and InP by 19%, and the traceless dipoles of 6 defects in Si and diamond by 26%, with every clear sign right. Most of those levels' shifts are largely the band's own. No other host was checked, and so no oxide or nitride.", "definitions": "Strain and stress are positive in tension. The conventional cell's a lies along x and its b in the plane of x and y, and tensors are listed as xx, yy, zz, yz, xz and xy. The elastic dipole is minus the formation energy's slope in the strain, with the atoms' chemical potentials fixed. The relaxation volume is that energy's slope in the pressure, where 1 Å³ is 6.24 meV/GPa. It's the crystal's change of volume at a fixed number of sites. An atom's listed neighbours are only its nearest, and may leave out bonds that are over about a tenth longer. So these volumes and the series leave out the new site that a vacancy's atom may take elsewhere, which its formation volume and enthalpy would include. A charged defect's values depend on where its electrons go, and have the Fermi level tied to the valence band's top unless they name the conduction band. Where a strain splits either edge, dipoles and slopes take its mean, while the series takes the highest valence state and the lowest conduction one. Under biaxial strain the crystal is a film on the named plane with a free face, and under uniaxial stress a bar along the named direction with free sides, both by linear elasticity. Slopes are for the printed orientation under each equivalent plane or direction. The series takes at each sign the one that lowers the energy most, as if the defect could turn. Each charge is oriented and turned by itself, so the difference of two charges' printed slopes needn't be a level's. The values hold only for the printed form and its copies under the host's symmetry. Any form on an unlike site or along an unlike bond (basal instead of along c, or the reverse) wasn't strained, though it can lie close in energy and have slopes of the other sign.", "notes": ["At the charge -1: Another spin lay close in the search, so the spin is uncertain.", "By the search it can also take the charge -2, +2 and +3, at which it wasn't strained."], "host_crystal": {"space_group": "P6_3mc", "a_b_c_Å": {"HSE06": [3.105, 3.105, 4.968], "DD-r²SCAN": [3.094, 3.094, 4.951], "r²SCAN": [3.107, 3.107, 4.979]}, "volume_per_atom_Å3": {"HSE06": 10.37, "DD-r²SCAN": 10.26, "r²SCAN": 10.41}, "bulk_modulus_GPa": {"HSE06": 212, "DD-r²SCAN": 220, "r²SCAN": 210}, "elastic_constants_in_HSE06_GPa": {"C11": 406, "C12": 140, "C13": 110, "C33": 381, "C44": 123, "C66": 133}, "band_gap_eV": {"HSE06": 5.62, "DD-r²SCAN": 6.79, "r²SCAN": 4.91}, "gap_under_pressure_meV_per_GPa": {"HSE06": 43.7, "DD-r²SCAN": 43.8, "r²SCAN": 42.1, "G₀W₀": 47.5}, "dipole_to_add_per_unit_charge_for_the_conduction_band_in_HSE06_eV": [12.2, 12.2, 4.4, 0.0, 0.0, 0.0]}, "states": [{"charge": 1, "net_spin_μB": 0, "structure_in_HSE06": {"point_group_within_0.1_Å": "m", "in_words": "One Y has 3 N at 2.14 to 2.19 Å, 1 N at 2.84 Å and 5 Al at 3.06 to 3.09 Å, and lies 0.18 Å from a site of Al, which in the perfect crystal has 4 neighbours at a mean 1.89 Å. A site of N, which in the perfect crystal has 4 neighbours at a mean 1.89 Å, is empty, with 1 Y at 1.72 Å and 3 Al at 1.96 to 2.05 Å from its middle.", "nearest_atoms_Å": ["Y 0.00 0.83 0.24", "Al 1.59 -1.83 0.34", "Al -1.59 -1.83 0.34", "Al 0.00 -0.92 -2.28", "N 1.73 1.97 -0.30", "N -1.73 1.97 -0.30", "N 0.00 0.96 2.42", "N 0.00 0.94 -2.60", "Al 1.62 1.90 -2.16", "Al -1.62 1.90 -2.16"]}, "elastic_dipole_eV": {"HSE06": [8.4, 13.2, 14.1, 1.9, 0.0, 0.0], "DD-r²SCAN": [9.0, 14.0, 14.7, 2.0, 0.0, 0.0], "r²SCAN": [8.5, 13.4, 14.6, 1.9, 0.0, 0.0]}, "relaxation_volume_Å3": {"HSE06": 9.1, "DD-r²SCAN": 9.2, "r²SCAN": 9.4}, "relaxation_volume_with_the_Fermi_level_at_the_conduction_band_Å3": {"HSE06": 16.1, "DD-r²SCAN": 16.3, "r²SCAN": 16.2}, "slopes_of_the_formation_energy": {"meV_per_%_of_biaxial_strain": {"(0 0 1)": {"HSE06": -135, "DD-r²SCAN": -146, "r²SCAN": -138}}, "meV_per_%_of_strain_under_uniaxial_stress": {"[1 0 0]": {"HSE06": -16, "DD-r²SCAN": -20, "r²SCAN": -18}, "[1 1 0], [0 1 0]": {"HSE06": -63, "DD-r²SCAN": -68, "r²SCAN": -65}}}}, {"charge": 0, "net_spin_μB": 1, "structure_in_HSE06": {"point_group_within_0.04_Å": "m", "in_words": "One Y has 3 N at 2.16 to 2.26 Å, 1 N at 2.84 Å and 5 Al at 2.92 to 3.05 Å, and lies 0.27 Å from a site of Al, which in the perfect crystal has 4 neighbours at a mean 1.89 Å. A site of N, which in the perfect crystal has 4 neighbours at a mean 1.89 Å, is empty, with 1 Y at 1.66 Å and 3 Al at 1.88 to 2.02 Å from its middle. The largest moments, in μB, are 0.27 on Y and 0.18 on Al.", "nearest_atoms_Å": ["Y -0.70 0.40 0.20", "Al 0.80 -2.17 0.44", "Al 2.28 0.40 0.45", "Al 0.73 -0.43 -2.21", "N -0.86 2.51 -0.27", "N -2.60 -0.51 -0.27", "N -0.85 0.49 2.44", "N -0.89 0.51 -2.64", "Al -0.87 2.36 -2.14", "Al -2.48 -0.43 -2.14"]}, "Bader_charges_and_volumes_in_HSE06": "Y +1.75 e and 13.8 Å³", "elastic_dipole_eV": {"HSE06": [14.5, 10.9, 12.8, -0.9, 1.5, -3.1], "DD-r²SCAN": [15.5, 11.7, 13.3, -1.0, 1.7, -3.2], "r²SCAN": [14.7, 11.2, 12.8, -0.9, 1.6, -3.1]}, "relaxation_volume_Å3": {"HSE06": 9.6, "DD-r²SCAN": 9.8, "r²SCAN": 9.9}, "slopes_of_the_formation_energy": {"meV_per_%_of_biaxial_strain": {"(0 0 1)": {"HSE06": -181, "DD-r²SCAN": -196, "r²SCAN": -188}}, "meV_per_%_of_strain_under_uniaxial_stress": {"[1 0 0], [0 1 0]": {"HSE06": -87, "DD-r²SCAN": -94, "r²SCAN": -90}, "[1 1 0]": {"HSE06": -18, "DD-r²SCAN": -22, "r²SCAN": -21}}}}, {"charge": -1, "net_spin_μB": 2, "structure_in_HSE06": {"point_group_within_0.04_Å": "m", "in_words": "One Y has 3 N at 2.20 to 2.26 Å and 8 Al at 2.84 to 3.18 Å, and lies 0.24 Å from a site of Al, which in the perfect crystal has 4 neighbours at a mean 1.89 Å. A site of N, which in the perfect crystal has 4 neighbours at a mean 1.89 Å, is empty, with 1 Y at 1.67 Å and 3 Al at 1.84 to 1.89 Å from its middle. The largest moments, in μB, are 0.54 on Y, 0.23 on Al, 0.22 on Al and 0.22 on Al.", "nearest_atoms_Å": ["Y -0.70 0.40 0.21", "Al 0.70 -2.15 0.37", "Al 2.21 0.47 0.37", "Al 0.74 -0.42 -2.10", "N -0.85 2.54 -0.29", "N -2.62 -0.54 -0.29", "N -0.86 0.49 2.47", "Al 0.72 -0.42 2.85", "Al -0.85 2.35 -2.15", "Al -2.46 -0.44 -2.15", "Al -2.45 -2.25 0.36", "Al 0.72 3.24 0.36"]}, "Bader_charges_and_volumes_in_HSE06": "Y +1.62 e and 14.0 Å³", "elastic_dipole_eV": {"HSE06": [19.0, 20.9, 7.1, -0.4, 0.7, 1.7], "DD-r²SCAN": [20.0, 22.1, 7.4, -0.5, 0.8, 1.8], "r²SCAN": [18.9, 20.9, 6.8, -0.5, 0.8, 1.7]}, "relaxation_volume_Å3": {"HSE06": 11.4, "DD-r²SCAN": 11.6, "r²SCAN": 11.5}, "relaxation_volume_with_the_Fermi_level_at_the_conduction_band_Å3": {"HSE06": 4.4, "DD-r²SCAN": 4.5, "r²SCAN": 4.7}, "slopes_of_the_formation_energy": {"meV_per_%_of_biaxial_strain": {"(0 0 1)": {"HSE06": -358, "DD-r²SCAN": -379, "r²SCAN": -361}}, "meV_per_%_of_strain_under_uniaxial_stress": {"[1 0 0], [0 1 0]": {"HSE06": -114, "DD-r²SCAN": -121, "r²SCAN": -116}, "[1 1 0]": {"HSE06": -153, "DD-r²SCAN": -162, "r²SCAN": -155}}}}], "levels": [{"transition": "(+1/0)", "above_the_valence_band_eV": {"HSE06": 3.76, "DD-r²SCAN": 4.25, "r²SCAN": 3.15}, "growth_of_its_distance_from_the_valence_band_meV_per_GPa": {"HSE06": 3, "DD-r²SCAN": 4, "r²SCAN": 3}, "growth_of_its_distance_from_the_conduction_band_meV_per_GPa": {"HSE06": 40, "DD-r²SCAN": 40, "r²SCAN": 39}}, {"transition": "(0/-1)", "above_the_valence_band_eV": {"HSE06": 4.37, "DD-r²SCAN": 4.89, "r²SCAN": 3.78}, "growth_of_its_distance_from_the_valence_band_meV_per_GPa": {"HSE06": 11, "DD-r²SCAN": 11, "r²SCAN": 10}, "growth_of_its_distance_from_the_conduction_band_meV_per_GPa": {"HSE06": 33, "DD-r²SCAN": 33, "r²SCAN": 32}}], "agreement_of_the_methods": "Each of the defect's volumes and slopes has 3 methods. Of the 17 that aren't close to zero, they agree on every sign, and their range is a median 6% of the largest size. They agree on the order of the charges' volumes.", "series_in_HSE06": {"hydrostatic_pressure": {"volume_change_%": [-1.5, 0.0, 1.5], "pressure_GPa": [3.27, 0.0, -3.08], "band_gap_eV": [5.761, 5.623, 5.485], "charge_+1": {"change_in_formation_energy_meV": [179, 0, -182], "the_same_at_the_conduction_band_meV": [317, 0, -320], "mean_distance_from_Y_to_its_3_nearest_N_Å": [2.146, 2.154, 2.163], "mean_distance_from_an_empty_site_of_N_to_its_neighbours_Å": [1.904, 1.923, 1.943]}, "charge_0": {"change_in_formation_energy_meV": [190, 0, -193], "mean_distance_from_Y_to_its_3_nearest_N_Å": [2.184, 2.193, 2.202], "mean_distance_from_an_empty_site_of_N_to_its_neighbours_Å": [1.845, 1.862, 1.879]}, "charge_-1": {"change_in_formation_energy_meV": [224, 0, -228], "mean_distance_from_Y_to_its_3_nearest_N_Å": [2.211, 2.221, 2.231], "mean_distance_from_an_empty_site_of_N_to_its_neighbours_Å": [1.795, 1.81, 1.826]}, "(+1/0)_above_the_valence_band_eV": [3.769, 3.758, 3.747], "(0/-1)_above_the_valence_band_eV": [4.404, 4.369, 4.334]}, "biaxial_strain_on_(0 0 1)": {"strain_%": [-2.0, -1.0, 0.0, 1.0, 2.0], "stress_GPa": [-10.51, -5.05, 0.0, 4.65, 8.92], "volume_change_per_unit_strain": 1.42, "band_gap_eV": [6.014, 5.84, 5.623, 5.405, 5.189], "rise_of_the_valence_top_beyond_its_mean_slope_meV": [28, -2, 0, -4, -15], "charge_+1": {"change_in_formation_energy_meV": [262, 124, 0, -146, -313], "the_same_at_the_conduction_band_meV": [653, 341, 0, -364, -747], "mean_distance_from_Y_to_its_3_nearest_N_Å": [2.135, 2.144, 2.154, 2.165, 2.175], "mean_distance_from_an_empty_site_of_N_to_its_neighbours_Å": [1.889, 1.906, 1.923, 1.941, 1.961]}, "charge_0": {"change_in_formation_energy_meV": [328, 173, 0, -188, -390], "mean_distance_from_Y_to_its_3_nearest_N_Å": [2.168, 2.18, 2.193, 2.206, 2.219], "mean_distance_from_an_empty_site_of_N_to_its_neighbours_Å": [1.834, 1.847, 1.862, 1.878, 1.895]}, "charge_-1": {"change_in_formation_energy_meV": [659, 354, 0, -360, -724], "mean_distance_from_Y_to_its_3_nearest_N_Å": [2.196, 2.208, 2.221, 2.234, 2.247], "mean_distance_from_an_empty_site_of_N_to_its_neighbours_Å": [1.785, 1.797, 1.81, 1.824, 1.839]}, "(+1/0)_above_the_valence_band_eV": [3.824, 3.807, 3.758, 3.716, 3.68], "(0/-1)_above_the_valence_band_eV": [4.701, 4.551, 4.369, 4.197, 4.036]}, "uniaxial_stress_along_[1 0 0]_unless_another_is_named": {"strain_%": [-1.0, 0.0, 1.0], "stress_GPa": [-3.53, 0.0, 3.35], "volume_change_per_unit_strain": 0.51, "band_gap_eV": [5.698, 5.623, 5.544], "charge_+1": {"direction": ["[1 0 0]", null, "[1 1 0]"], "change_in_formation_energy_meV": [9, 0, -67], "the_same_at_the_conduction_band_meV": [84, 0, -146], "mean_distance_from_Y_to_its_3_nearest_N_Å": [2.151, 2.154, 2.158], "mean_distance_from_an_empty_site_of_N_to_its_neighbours_Å": [1.913, 1.923, 1.927]}, "charge_0": {"direction": ["[1 1 0]", null, "[1 0 0]"], "change_in_formation_energy_meV": [11, 0, -91], "mean_distance_from_Y_to_its_3_nearest_N_Å": [2.189, 2.193, 2.198], "mean_distance_from_an_empty_site_of_N_to_its_neighbours_Å": [1.853, 1.862, 1.866]}, "charge_-1": {"direction": ["[1 0 0]", null, "[1 1 0]"], "change_in_formation_energy_meV": [111, 0, -157], "mean_distance_from_Y_to_its_3_nearest_N_Å": [2.216, 2.221, 2.226], "mean_distance_from_an_empty_site_of_N_to_its_neighbours_Å": [1.807, 1.81, 1.819]}, "(+1/0)_above_the_valence_band_eV": [3.76, 3.758, 3.734], "(0/-1)_above_the_valence_band_eV": [4.47, 4.369, 4.304]}}, "run_times": ["HSE06 relaxation and search for lower states of the perfect supercell, in the DFT code (300 atoms): 30 s on one H100.", "HSE06 relaxation and search for lower states, in the DFT code, 3 runs (299 atoms): 30 to 37 s each on one H100.", "HSE06 relaxations and searches for lower states under strain of the perfect supercell, in the DFT code, 4 runs (300 atoms): 50 to 97 s each on one H200.", "HSE06 relaxations and searches for lower states under strain, in the DFT code, 3 runs (299 atoms): 194 to 197 s each on one H100.", "DD-r²SCAN relaxation and search for lower states of the perfect supercell, in the DFT code (300 atoms): 43 s on one H200.", "DD-r²SCAN relaxation and search for lower states, in the DFT code, 3 runs (299 atoms): 44 to 61 s each on one H100.", "r²SCAN relaxation and search for lower states of the perfect supercell, in the DFT code (300 atoms): 66 s on 16 vCPUs (AMD EPYC).", "r²SCAN relaxation and search for lower states, in the DFT code, 3 runs (299 atoms): 229 to 281 s each on 16 vCPUs (AMD EPYC 9755, Intel Xeon Platinum 8488C)."]}